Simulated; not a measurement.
{"title": "Electromigration barriers: the Y antisite with a vacancy in Al2Y", "crystal": {"formula": "Al2Y", "structure": "C15", "space group": "Fd-3m (227)", "r²SCAN conventional cell's edges in Å, and its angles": [7.855, 7.855, 7.855, 90.0, 90.0, 90.0]}, "method": "Plane-wave PAW DFT in our DFT code, in a periodic cell of 96 sites, at the perfect crystal's lattice at 0 K, with no spin–orbit coupling or zero-point energy. The learned potential PET-MAD proposed the starting structures, and gives none of the values. Structures and vibrations are r²SCAN's, without spin, with 0.25 eV of Gaussian smearing and k-points about 0.23 Å⁻¹ apart. Energies are single points on an interpolated mesh that is three times as fine, extrapolated from 0.15 eV of smearing to none, each with a search for lower electronic and magnetic states at 0.40 Å⁻¹. PBEsol and RPBE take those structures, scaled to their own volumes of the crystal. The smooth cutoff's middle is 360 eV in r²SCAN and 360 eV in the others. Each energy is corrected to zero pressure, by r²SCAN's stress and bulk modulus.", "lab_check": "This method missed its lab check. The main method differed from the measured values of 12 energies of vacancies' formation and migration by 12% on average; 5 elements' activation energies of self-diffusion by 3% on average; 5 elements' diffusion coefficients at high temperatures by a factor of 6.9 on average (all too low); 7 tracers' activation energies in compounds by 27% on average (5 too high); and 4 tracers' diffusion coefficients in compounds by a factor of 110 on average (all too low). Those are in Al, Co, Cu, Mo, MoSi2, Ni2Si, Ni3Al, NiAl, TiAl and W, and we found no firm value for Ru, Rh or Ir. Only the compounds' tracers were outside our limits. Compounds were taken as exactly stoichiometric, though a slight excess of one element can move their energies by more than these misses.", "our_tests": "In r²SCAN, in five or six crystals of high symmetry, cells of over twice the size moved 24 single defects' formation energies by 2% on average (0.13 eV at most), and 10 vacancies' barriers by 2% (0.08 eV). One of those cells' 9 searches for an interstitial missed its lowest form, by 0.2 eV. Denser k-points moved such energies by under 1% on average, and prefactors by up to threefold. A second search, on another potential, repeated 20 of 20 defects' barriers, and VASP's single points differed on 13 by under 1% on average (0.04 eV at most). A search can still miss a lower form or route. ", "about": "As this defect travels it carries 2 Al atoms the other way and 1 Y atom with it. A migration barrier is the highest saddle of the lowest route found on which the defect advances without end, over the lowest form that has the same atoms, which needn't lie on that route. How much it carries depends on its number too, so the activation energy adds its formation energy, with atoms taken from or given to the bulk. That is an effective energy at 300 °C, with the chemical potentials that the bulk's single defects set at the exact composition. Rates are from classical harmonic transition-state theory, with the forms in equilibrium with each other, and are poor for barriers under about 0.15 eV. All methods use r²SCAN's vibrations of all the free atoms, in which any mode under 1.0 THz counts as that, but for a saddle's unstable one. Diffusion is that of a walk on the listed hops. A hop with no prefactor of its own takes that of r²SCAN's limiting one, and a form with no vibrations of its own takes the entropy of r²SCAN's lowest. The walk's count of parallel paths can be threefold off. The temperatures stand for a working chip, an accelerated test and the hottest step in making its wiring, at zero pressure. The current's force isn't calculated here. Lengths are in Å, volumes in Å³, charges in e and moments in μB. Bader charges are rough, and are left out where the program found their basins unstable.", "search": {"about": "The potential tried hops of near atoms of either element into an empty site, and of two in a chain where one alone fell back. The defect had to stay within about 5 Å across, with at most three further misplaced atoms or empty sites. It sought no saddle over 7 eV. r²SCAN screened the likely hops by single points, and refined the lowest routes by climbing-image elastic bands.", "on the potential": {"forms": 12, "elastic bands": 34}, "in r²SCAN": {"single points": 9, "relaxations": 3, "elastic bands": 3}}, "effective formation energy of its lowest form, eV": {"r²SCAN": 3.28, "PBEsol": 2.85, "RPBE": 2.82, "spread": "0.46 eV, or 15% of their mean size"}, "binding energy of form 1 against its parts far apart (Al vacancy and Y on Al's site), in eV, positive if bound": {"r²SCAN": 0.57, "PBEsol": 0.52, "RPBE": 0.45}, "supercell": [[7.8549, 7.8549, 7.8549], [-7.8549, 7.8549, 7.8549], [7.8549, -7.8549, 7.8549]], "perfect crystal, in r²SCAN": {"Al": {"mean Bader charge": -0.69, "mean Bader volume": 21.7}, "Y": {"mean Bader charge": 1.39, "mean Bader volume": 17.1}}, "forms, with energies over each method's lowest": [{"form": 1, "energy, eV": {"r²SCAN": 0.0, "PBEsol": 0.0, "RPBE": 0.0}, "in r²SCAN": {"parts": [{"part": "Al vacancy", "neighbours": {"Y": "1 at 1.75, 2 at 3.25, 1 at 3.28, 3 at 3.47", "Al": "2 at 2.63, 1 at 2.70, 2 at 2.92"}, "neighbours in the perfect cell": {"Al": "6 at 2.78", "Y": "6 at 3.26"}, "neighbours' mean Bader charges": {"Y": 1.26, "Al": -0.93}}, {"part": "Y on Al's site", "neighbours": {"Al": "2 at 2.79, 2 at 3.20", "Y": "1 at 2.96, 2 at 3.13"}, "Bader charge": 0.99, "Bader volume": 19.7}], "the parts' distances from each other, from an antisite's lattice site": [2.78], "other atoms far off any site, with that distance": [["Y", 1.07]], "structure": {"elements, in order": "Al62Y33", "positions": [[-2.8078, 10.7176, 10.744], [5.0471, 4.9656, 4.9921], [6.9028, 4.9189, 6.9017], [6.8752, 2.9355, 8.8391], [0.9841, 10.7819, 14.743], [8.8401, 4.8918, 8.8487], [6.8779, 0.9622, 10.8012], [6.8261, -0.9577, 12.7822], [8.8672, -1.0529, 10.8744], [8.8172, 1.0076, 12.7674], [2.9506, -2.9494, 2.9495], [10.8023, 2.9541, 12.759], [-2.9458, 2.9353, 10.7994], [4.9065, -2.9368, 4.904], [6.8779, -2.9465, 6.8926], [6.8261, -4.9274, 8.8126], [0.9623, 2.9422, 14.7021], [8.8669, -3.0194, 8.9077], [10.8046, 1.0185, 14.7458], [2.9482, 6.8918, 8.8704], [4.9423, 6.9192, 6.9222], [4.8995, 8.8404, 8.8418], [2.9506, 4.9053, 10.8042], [2.9474, 2.9508, 12.7556], [4.9065, 2.9508, 10.7915], [4.9091, 4.9104, 12.7744], [-1.0234, 0.9635, 2.9338], [6.8836, 6.9008, 12.7689], [0.971, -0.9935, 2.9466], [1.0555, 1.1139, 4.8087], [6.875, 4.9229, 14.7278], [6.9015, 2.9355, 16.6694], [8.8373, 2.9661, 14.718], [8.8387, 4.9274, 16.678], [2.9469, 1.0391, 6.8156], [2.9361, -0.9479, 8.8027], [4.9115, -0.9676, 6.8638], [4.9115, 0.9909, 8.8223], [-0.9522, 8.808, 10.7908], [-0.9797, 6.8705, 12.7742], [0.9852, 6.861, 10.8179], [0.984, 8.8216, 12.7827], [2.93, -2.9366, 10.7913], [2.931, 10.789, 12.7755], [-2.9879, 2.939, 2.9384], [-2.9879, 4.9164, 4.9158], [2.9377, 8.8021, 14.7624], [2.9493, 6.7812, 16.7834], [4.9032, 6.8608, 14.7475], [4.9032, 8.8171, 16.7038], [-1.0234, 4.921, 6.8913], [-0.9712, 2.9408, 8.8089], [1.0556, 3.0462, 6.7409], [0.9711, 4.9082, 8.8483], [-0.9798, 0.9819, 10.7868], [6.9016, 6.8951, 20.6291], [0.9838, -0.9683, 10.7822], [0.9825, 0.9917, 12.7435], [2.9497, 0.9639, 14.6913], [-4.9066, 6.8393, 8.8179], [-2.9554, 6.8679, 6.8693], [-2.9126, 8.7874, 8.7904], [1.8816, 1.8047, 1.8067], [-0.0081, -0.0168, -0.0152], [5.9223, 1.9638, 5.891], [3.9359, 0.0177, 3.8937], [5.8631, -1.9575, 9.8123], [3.9124, -3.9141, 7.8427], [9.8154, 1.939, 9.8335], [7.8552, -0.0181, 7.8729], [5.8847, -5.8814, 5.8831], [11.7843, -0.0243, 11.8191], [1.8817, 6.0483, 6.0502], [-0.2338, 3.9226, 3.9322], [1.9655, 1.9817, 9.7818], [0.0056, 0.0282, 7.8266], [5.8892, 5.8895, 9.8316], [3.9359, 3.961, 7.8371], [5.8846, 1.9717, 13.7361], [3.9124, 0.0121, 11.7689], [1.9655, -1.927, 5.873], [7.8563, 3.9324, 11.7836], [-1.9657, 5.878, 9.8202], [-3.9401, 3.9113, 7.8654], [1.9658, 9.8251, 9.8244], [-0.0083, 7.8701, 7.8716], [1.9605, 5.8762, 13.7708], [0.0015, 3.926, 11.7773], [-1.9867, 1.9587, 5.8961], [3.9147, 7.8443, 11.7984], [5.9219, 5.8906, 17.6739], [3.9292, 3.8906, 15.734], [-5.889, 5.8853, 5.8846], [0.0307, 11.7827, 11.7819], [10.5643, -3.6854, 11.54]]}}}, {"form": 2, "energy, eV": {"r²SCAN": 0.54, "PBEsol": 0.49, "RPBE": 0.41}, "in r²SCAN": {"parts": ["Al vacancy", "Y on Al's site"], "the parts' distances from each other, from an antisite's lattice site": [4.81]}}, {"form": 3, "energy, eV": {"r²SCAN": 0.64, "PBEsol": 0.58, "RPBE": 0.5}, "in r²SCAN": {"parts": ["Al vacancy", "Y on Al's site"], "the parts' distances from each other, from an antisite's lattice site": [5.55]}}], "hops, with energies likewise": [{"hop": 1, "from form": 1, "to form": 1, "moves": ["Y goes 0.68 Å along about ⟨01-1⟩"], "saddle, eV": {"r²SCAN": 0.01, "PBEsol": 0.01, "RPBE": 0.02}}, {"hop": 2, "from form": 2, "to form": 1, "moves": ["Al goes 2.51 Å along about ⟨10-1⟩, from Al's site to Al's site", "Y goes 1.02 Å, from Al's site to off the sites"], "saddle, eV": {"r²SCAN": 0.88, "PBEsol": 0.8, "RPBE": 0.7}}, {"hop": 3, "from form": 2, "to form": 3, "moves": ["Al goes 2.74 Å along about ⟨01-1⟩, from Al's site to Al's site"], "saddle, eV": {"r²SCAN": 1.57, "PBEsol": 1.39, "RPBE": 1.28}, "r²SCAN Vineyard prefactor from form 1, THz": 2.3}], "directions": {"in any direction": {"the hops in one period of r²SCAN's route, each in some orientation and sense": [3, 3, 2, 1, 2, 3, 3, 2, 2, 3, 3, 2, 1, 2, 3, 3, 2, 1, 2], "limiting hop": {"r²SCAN": 3, "PBEsol": 3, "RPBE": 3}, "migration barrier, eV": {"r²SCAN": 1.57, "PBEsol": 1.39, "RPBE": 1.28, "spread": "0.30 eV, or 21% of their mean size"}, "activation energy, with its formation, eV": {"r²SCAN": 4.85, "PBEsol": 4.24, "RPBE": 4.1, "spread": "0.75 eV, or 17% of their mean size"}, "r²SCAN migration volume": 10.1, "rates": {"r²SCAN unstable mode, i THz": 4.4, "r²SCAN Vineyard prefactor from form 1, in the fixed cell, THz": 2.3, "modes too soft to be harmonic, which count as 1.0 THz, with a slightly unstable one negative": [0.8], "prefactor with thermal expansion, as used, THz": 21.0, "log10 of the passages over one such saddle each way, per second, over the number of defects in the lowest form": {"100 °C": {"r²SCAN": -7.9, "PBEsol": -5.4, "RPBE": -3.9, "spread": 4.0}, "300 °C": {"r²SCAN": -0.5, "PBEsol": 1.1, "RPBE": 2.1, "spread": 2.6}, "400 °C": {"r²SCAN": 1.6, "PBEsol": 2.9, "RPBE": 3.8, "spread": 2.2}}}, "log10 of the defect's own diffusion coefficient at 300 °C, in cm²/s": {"r²SCAN": -16.7, "PBEsol": -15.1, "RPBE": -14.1}, "limiting saddle, in r²SCAN": {"moving atoms": [{"element": "Al", "off the straight line": 0.19, "neighbours": {"Al": "2 at 2.59", "Y": "1 at 2.91, 2 at 3.00"}}], "structure": {"elements, in order": "Al62Y33", "positions": [[2.9637, 2.8631, 4.9714], [-2.8744, 10.7314, 10.8107], [5.0039, 4.9005, 4.9787], [6.8836, 4.9052, 6.8888], [6.8759, 2.9266, 8.8668], [0.9818, 10.7937, 14.7401], [8.8371, 4.8917, 8.8548], [6.8625, 0.9662, 10.8368], [8.7005, -0.9382, 10.9027], [8.7994, 0.9653, 12.8287], [2.9448, -2.9496, 2.944], [10.7884, 2.9407, 12.7664], [-2.9481, 2.9577, 10.7952], [4.8959, -2.9386, 4.8971], [6.858, -2.9513, 6.8638], [6.8437, -4.94, 8.803], [0.9589, 2.9297, 14.69], [8.7565, -2.9558, 8.756], [10.8194, 1.005, 14.7533], [2.9616, 6.8883, 8.8589], [4.957, 6.9023, 6.9072], [4.9143, 8.8358, 8.8399], [2.9286, 4.9026, 10.783], [2.9489, 2.939, 12.7525], [4.8963, 2.9405, 10.8004], [4.9092, 4.8999, 12.7559], [-0.9943, 0.9519, 2.9354], [6.869, 6.8712, 12.762], [0.9754, -0.9985, 2.9476], [0.9664, 0.9532, 4.923], [6.8788, 4.9075, 14.7171], [6.8957, 2.9411, 16.6808], [8.8424, 2.9487, 14.737], [8.839, 4.9208, 16.682], [2.926, 0.9907, 6.8856], [2.949, -0.9858, 8.8417], [4.8974, -0.9883, 6.8769], [4.895, 0.9787, 8.8466], [-0.9765, 8.8351, 10.809], [-0.986, 6.8673, 12.7567], [0.9933, 6.8723, 10.805], [0.9833, 8.8301, 12.7675], [2.9397, -2.9409, 10.7953], [2.9323, 10.8019, 12.7625], [-2.9617, 2.9264, 2.9372], [-3.0104, 4.9052, 4.9064], [2.9499, 8.8475, 14.7205], [2.9271, 6.9603, 16.6197], [4.9259, 6.8979, 14.6992], [4.9253, 8.875, 16.6657], [-0.8208, 5.9047, 5.8839], [-0.9808, 2.9864, 8.8017], [0.9377, 2.992, 6.8632], [0.9573, 4.942, 8.7843], [-0.9675, 1.0178, 10.7743], [6.9029, 6.8997, 20.6325], [0.9848, -0.9676, 10.7884], [0.9804, 0.9901, 12.7513], [2.9455, 0.9755, 14.7091], [-4.9154, 6.8597, 8.8378], [-3.011, 6.8655, 6.8763], [-2.9336, 8.8202, 8.8295], [1.9442, 1.8887, 1.9162], [0.0085, -0.0123, -0.0015], [5.9211, 1.932, 5.9217], [3.9261, -0.0064, 3.9298], [5.8779, -1.986, 9.8238], [3.9248, -3.9203, 7.8511], [9.8189, 1.9535, 9.8309], [7.8205, 0.0074, 7.8543], [5.8928, -5.8787, 5.8788], [11.8208, 0.0767, 11.8148], [2.0899, 5.9255, 5.9714], [-0.0358, 3.8073, 3.88], [1.9666, 1.9674, 9.8196], [0.0, 0.0182, 7.8461], [5.8927, 5.8801, 9.8262], [3.9223, 3.9205, 7.8656], [5.8884, 1.9564, 13.7528], [3.8906, -0.0015, 11.7707], [1.9585, -1.9654, 5.8897], [7.8495, 3.9124, 11.7922], [-1.9698, 5.9025, 9.8146], [-3.9696, 3.924, 7.863], [1.9793, 9.8379, 9.8399], [0.0466, 7.9226, 7.9326], [1.9592, 5.8848, 13.7439], [-0.0058, 3.9439, 11.7537], [-1.9711, 1.9728, 5.872], [3.9244, 7.8462, 11.7847], [5.9582, 5.9334, 17.6348], [3.9593, 3.8992, 15.6437], [-5.9074, 5.8854, 5.8874], [-0.0002, 11.7905, 11.7828], [10.7877, -2.9225, 10.7996]]}}}}, "for reference, copper's vacancy, calculated alike": {"migration barrier, eV": {"r²SCAN": 0.81, "PBEsol": 0.82, "RPBE": 0.69}, "activation energy, with its formation, eV": {"r²SCAN": 1.96, "PBEsol": 2.07, "RPBE": 1.68}}, "run_times": ["r²SCAN relaxation of the crystal, and its stresses in each functional, in our DFT code (6 atoms): 37 s on 16 vCPUs (AMD EPYC).", "r²SCAN relaxation in our DFT code (96 atoms): 11 s on 16 vCPUs (AMD EPYC).", "r²SCAN single point, with a search for lower electronic states, in our DFT code (96 atoms): 258 s on 16 vCPUs (AMD EPYC).", "PBEsol single point, with a search for lower electronic states, in our DFT code (96 atoms): 77 s on 16 vCPUs (AMD EPYC).", "RPBE single point, with a search for lower electronic states, in our DFT code (96 atoms): 100 s on 16 vCPUs (AMD EPYC).", "r²SCAN vibrations in our DFT code, 4 runs (95 to 96 atoms): 9 to 285 s each on one H200.", "search for forms and paths on a learned potential (95 atoms): 436 s on 16 vCPUs (AMD EPYC).", "r²SCAN single points on proposed structures in our DFT code, 2 runs (95 atoms): 10 to 16 s each on one H200.", "r²SCAN relaxation in our DFT code, 3 runs (95 atoms): 7 to 9 s each on one H200.", "r²SCAN climbing-image elastic band in our DFT code, 3 runs (95 atoms): 14 to 18 s each on one H200.", "r²SCAN single point, with a search for lower electronic states, in our DFT code, 6 runs (95 atoms): 14 to 23 s each on one H200.", "PBEsol single point, with a search for lower electronic states, in our DFT code, 6 runs (95 atoms): 11 to 13 s each on one H200.", "RPBE single point, with a search for lower electronic states, in our DFT code, 6 runs (95 atoms): 11 to 15 s each on one H200."]}